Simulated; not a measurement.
{"material": "P6₃/mmc Cd(0001) on F-43m ScPtSb(110)", "family": "metals on semiconductors and insulators", "design": {"substrate": "ScPtSb", "film": "Cd", "fit": 1}, "method": "One abrupt interface between two stoichiometric slabs in vacuum, at 0 K, with the film strained to the substrate. Indices are on the axes of each space group's standard setting. Each crystal was relaxed beforehand in r²SCAN+rVV10 in VASP. The learned potential PET-MAD ranked its faces and endings, and with D3 chose the arrangement, and but for magnetic metals and some other magnets set the film's thinning and inner displacements and each slab's far face, which DFT holds as they are. r²SCAN+rVV10 in our DFT code (PAW, 480 eV, dipole correction) relaxed up to 6 Å on each side of the interface, and the same atoms of each slab alone, for up to three pairs of endings. The values are those of the pair with the highest work of separation less the cost of its two cuts, which is the potential's less what the bare slabs gain in DFT. Band edges are those of the unstrained bulk crystals in HSE06, plus any spin–orbit shift from r²SCAN in VASP, lined up by the atoms' potentials in each slab's middle, and followed to the interface along any field there.", "check_against_measurements": {"summary": "The barriers were compared with published measurements on 249 pairs, whatever face was measured and with a pair's two barriers related by its measured gap, and were 0.45 eV off for electrons and 0.53 for holes (root mean square), with the largest misses on wide gaps. Their differences between two substrates under one metal beat predicting none, though for electrons only narrowly without the gaps of over 5 eV, but those between two metals on one substrate didn't: they were 0.44 eV off against 0.38, though 70% of those measured at 0.2 eV or more had the right sign. The works were compared with those of 62 pairs, mostly from liquid drops on ceramics or glass and then raised by 28% (the median by which the solid metals' calculated surface energies exceed their liquids' measured surface tensions), and were 0.76 J/m² too high on average, most of all on nitrides, SiC and diamond, and their differences were worse than predicting none (1.04 against 0.54 J/m²). The dipole is unchecked. Where two metals' barriers were calculated to differ by 0.65 eV or more, the measured difference was typically a third of that, so a ranking of metals is the calculation's, and may not hold in real contacts. The 25 electron barriers that were calculated at 0.6 eV or less, with 1.5 eV or more for holes, were 0.5 eV too low on average. About a fifth of the library was added after this comparison: most of its magnets, ordered alloys and semimetals, every crystal of over 24 atoms, and those with Pr, Nd or a noble gas. Eleven electron barriers with those metals, seven of them Cr's, were then 0.77 eV off, or 0.43 without Cr on BN, which was 2.2 eV too low. Three more were stopped unfinished.", "properties": {"electron barrier": {"bar": "missed, with an error in a change of substrate of 0.63 eV, against a bar of 0.40 and 1.31 for predicting no change", "least_change_taken_as_resolved": "0.65 eV"}, "hole barrier": {"bar": "missed, with an error in a change of substrate of 0.80 eV, against a bar of 0.40 and 1.71 for predicting no change", "least_change_taken_as_resolved": "0.8 eV"}}, "failed": {"a barrier's change between two metals on one substrate": "an error of 0.44 eV, against a bar of 0.40 and 0.38 for predicting no change", "work of separation": "an error in a change of 1.04 J/m², against a bar of 0.45 and 0.54 for predicting no change"}}, "known_limit": "Against measurements of liquid metals on crystals with a gap, this method's works of separation did worse than predicting no change. They are those of ideal, clean faces, and can be many times the measured ones, above all on diamond, SiC and nitrides. Our DFT code often warns that a k-mesh, which is shifted off Γ, lacks the crystal's symmetry. For 107 bulk crystals with that warning, the HSE06 gaps were within 0.1 eV of VASP's. Its effect on the slabs is untested.", "warnings": ["Nothing tests how far the two crystals would react in time, or whether this interface could be grown. Other faces, endings or oxygen contents can give very different values."], "caution": "Some of these results are doubtful; see the notes after them.", "substrate": {"formula": "ScPtSb", "space_group": "F-43m", "lattice_lengths_A": [6.338, 6.338, 6.338], "face": "(110)", "cells_in_the_ending": 1, "outer_planes_before_relaxing": "ScPtSb, ScPtSb at 2.2 Å", "on_the_relaxed_bare_face": "each element's outermost atom lies at a depth of 0.0 Å for Sb, 0.3 Å for Sc and 0.4 Å for Pt", "hse06_gap_eV": 0.78, "r2scan_rvv10_gap_without_spin_orbit_coupling_eV": 0.75, "spin_orbit_coupling_included": true, "bare_ionisation_energy_eV": 4.01, "bare_electron_affinity_eV": 3.23}, "film": {"formula": "Cd", "space_group": "P6_3/mmc", "lattice_lengths_A": [2.981, 2.981, 5.549], "face": "(0001)", "cells_in_the_ending": 1, "outer_planes_before_relaxing": "Cd, Cd at 2.8 Å", "note": "The lattice lengths are the unstrained crystal's, and the bare levels the strained film's.", "bare_work_function_eV": 3.82}, "fit": "11 cells of Cd(0001) on 3 of ScPtSb(110), with [5-4-10] along [1-1-2], in 85.2 Å² and 145 atoms; the film is strained by +3.6% and −2.8% in the plane and −0.5% along its normal", "values": {"electron_barrier_eV": 0.8, "hole_barrier_eV": -0.02, "work_of_separation_J_per_m2": 1.3, "shortest_distance_across_A": 2.85, "interface_dipole_eV": -0.21}, "standard_errors": {}, "definitions": {"electron_barrier_eV": "The substrate's conduction edge less the Fermi level.", "hole_barrier_eV": "The Fermi level less the substrate's valence edge.", "work_of_separation_J_per_m2": "The energy to part the interface into two relaxed slabs, with the film still strained.", "shortest_distance_across_A": "The shortest distance between an atom of the substrate and one of the film.", "interface_dipole_eV": "How far joining raises the film's levels against the substrate's, from where a common vacuum level puts them."}, "search": ["the learned potential PET-MAD, with D3's dispersion, relaxed 32 placings, and has a work of separation of 1.47 J/m² for this one", "ScPtSb ends, before relaxing and in one cell of its face, in ScPtSb, ScPtSb at 2.2 Å", "Cd ends, before relaxing and in one cell of its face, in Cd, Cd at 2.8 Å"], "other_endings": [], "bonding": "shortest distance across 2.85 Å (Cd–Pt, the film's atom first); contacts within 1.17 times their covalent radii and 0.7 Å of both atoms' shortest: Cd–Pt 7.0 per nm² at 2.85–2.95 Å, Cd–Sb 4.7 per nm² at 2.97–3.15 Å, Cd–Sc 11.7 per nm² at 3.01–3.39 Å", "structure": {"cell_A": [[4.482, 6.338, 0.0], [-8.964, 6.338, 0.0], [0.0, 0.0, 48.0]], "symbols": "Sc Pt Sb Sc Pt Sb Sc Pt Sb Sc Pt Sb Sc Pt Sb Sc Pt Sb Sc Pt Sb Sc Pt Sb Sc Pt Sb Sc Pt Sb Sc Pt Sb Sc Pt Sb Sc Pt Sb Sc Pt Sb Sc Pt Sb Sc Pt Sb Sc Pt Sb Sc Pt Sb Sc Pt Sb Sc Pt Sb Sc Pt Sb Sc Pt Sb Sc Pt Sb Sc Pt Sb Sc Pt Sb Sc Pt Sb Sc Pt Sb Sc Pt Sb Sc Pt Sb Sc Pt Sb Cd Cd Cd Cd Cd Cd Cd Cd Cd Cd Cd Cd Cd Cd Cd Cd Cd Cd Cd Cd Cd Cd Cd Cd Cd Cd Cd Cd Cd Cd Cd Cd Cd Cd Cd Cd Cd Cd Cd Cd Cd Cd Cd Cd Cd Cd Cd Cd Cd Cd Cd Cd Cd Cd Cd", "substrate_atoms": 90, "positions_from_the_learned_potential_A": [[-2.24, 9.42, 7.4], [-4.48, 7.84, 7.48], [-2.24, 6.24, 7.12], [-4.48, 6.32, 9.53], [-2.24, 11.08, 9.55], [-4.48, 9.52, 9.55], [-2.24, 9.51, 11.79], [-4.48, 7.92, 11.79], [-2.24, 6.34, 11.79], [-4.48, 6.34, 14.03], [-2.24, 11.09, 14.03], [-4.48, 9.51, 14.03], [-2.24, 9.51, 16.27], [-4.48, 7.92, 16.27], [-2.24, 6.34, 16.27], [-4.48, 6.34, 18.51], [-2.24, 11.09, 18.51], [-4.48, 9.51, 18.51], [-2.24, 9.51, 20.75], [-4.48, 7.92, 20.75], [-2.24, 6.34, 20.75], [-4.47, 6.33, 22.98], [-6.72, 4.76, 22.99], [-4.48, 9.51, 22.97], [-2.24, 9.54, 25.24], [-4.46, 7.9, 25.18], [-2.23, 6.3, 25.26], [-4.42, 6.36, 27.41], [-6.73, 4.87, 27.55], [-4.44, 9.52, 27.38], [-6.72, 9.42, 7.4], [0.0, 1.5, 7.48], [-6.72, 6.24, 7.12], [-4.48, 12.66, 9.53], [2.24, 4.74, 9.55], [0.0, 3.18, 9.55], [2.24, 3.17, 11.79], [0.0, 1.58, 11.79], [-6.72, 6.34, 11.79], [0.0, 0.0, 14.03], [2.24, 4.75, 14.03], [-0.0, 3.17, 14.03], [2.24, 3.17, 16.27], [-0.0, 1.58, 16.27], [-6.72, 6.34, 16.27], [0.0, 0.0, 18.51], [2.24, 4.75, 18.51], [-0.0, 3.17, 18.51], [2.24, 3.17, 20.75], [-0.0, 1.58, 20.75], [-6.72, 6.34, 20.75], [-4.48, 12.67, 22.97], [2.24, 4.75, 22.98], [-0.0, 3.17, 22.97], [-6.71, 9.49, 25.2], [-0.01, 1.56, 25.17], [-6.72, 6.34, 25.24], [-0.04, 0.04, 27.43], [2.24, 4.74, 27.42], [0.03, 3.11, 27.42], [-2.24, 3.08, 7.4], [0.0, 7.84, 7.48], [2.24, 6.24, 7.12], [0.0, 6.32, 9.53], [-2.24, 4.74, 9.55], [-4.48, 3.18, 9.55], [-2.24, 3.17, 11.79], [-0.0, 7.92, 11.79], [2.24, 6.34, 11.79], [-0.0, 6.34, 14.03], [-2.24, 4.75, 14.03], [0.0, 9.51, 14.03], [-2.24, 3.17, 16.27], [-0.0, 7.92, 16.27], [2.24, 6.34, 16.27], [-0.0, 6.34, 18.51], [-2.24, 4.75, 18.51], [0.0, 9.51, 18.51], [-2.24, 3.17, 20.75], [-0.0, 7.92, 20.75], [2.24, 6.34, 20.75], [-0.0, 6.33, 22.98], [-2.25, 4.75, 23.0], [-0.0, 9.51, 22.98], [-2.25, 3.16, 25.24], [-0.02, 7.9, 25.19], [2.24, 6.33, 25.22], [-0.01, 6.31, 27.41], [-2.23, 4.68, 27.56], [-0.07, 9.47, 27.4], [-0.92, 7.4, 40.88], [0.92, 7.62, 38.08], [-0.9, 7.41, 35.37], [0.97, 7.62, 32.64], [-0.89, 7.56, 30.13], [-1.32, 10.28, 40.88], [-3.97, 4.16, 38.08], [-1.3, 10.29, 35.37], [-3.95, 4.13, 32.59], [-1.38, 10.39, 30.14], [-3.36, 5.67, 40.88], [-1.53, 5.89, 38.08], [-3.34, 5.68, 35.37], [-1.53, 5.92, 32.8], [-3.26, 5.67, 30.1], [-4.18, 11.43, 40.88], [-6.82, 5.32, 38.08], [-4.16, 11.44, 35.37], [-6.82, 5.34, 32.76], [-4.15, 11.43, 30.25], [-6.21, 6.82, 40.88], [-4.38, 7.04, 38.08], [-6.19, 6.83, 35.37], [-4.4, 7.01, 32.68], [-6.36, 6.88, 29.66], [-3.77, 8.55, 40.88], [-1.94, 8.77, 38.08], [-3.75, 8.56, 35.37], [-1.95, 8.79, 32.72], [-3.78, 8.44, 30.01], [1.94, 6.25, 40.88], [3.77, 6.47, 38.08], [1.96, 6.25, 35.37], [3.76, 6.49, 32.77], [2.04, 6.3, 29.78], [-0.1, 1.64, 40.88], [-7.23, 8.2, 38.08], [-0.08, 1.64, 35.37], [-7.21, 8.2, 32.59], [-0.09, 1.69, 30.11], [2.34, 3.36, 40.88], [-4.79, 9.93, 38.08], [2.36, 3.37, 35.37], [-4.8, 9.89, 32.66], [2.36, 3.4, 29.93], [-2.95, 2.79, 40.88], [-1.12, 3.01, 38.08], [-2.93, 2.8, 35.37], [-1.1, 3.04, 32.67], [-2.8, 2.79, 29.77], [-0.51, 4.52, 40.88], [1.32, 4.74, 38.08], [-0.49, 4.53, 35.37], [1.36, 4.76, 32.64], [-0.49, 4.71, 30.16]], "relaxed_positions_A": [[-2.24, 9.42, 7.4], [-4.48, 7.84, 7.48], [-2.24, 6.24, 7.12], [-4.48, 6.32, 9.53], [-2.24, 11.08, 9.55], [-4.48, 9.52, 9.55], [-2.24, 9.51, 11.79], [-4.48, 7.92, 11.79], [-2.24, 6.34, 11.79], [-4.48, 6.34, 14.03], [-2.24, 11.09, 14.03], [-4.48, 9.51, 14.03], [-2.24, 9.51, 16.27], [-4.48, 7.92, 16.27], [-2.24, 6.34, 16.27], [-4.48, 6.34, 18.51], [-2.24, 11.09, 18.51], [-4.48, 9.51, 18.51], [-2.24, 9.51, 20.75], [-4.48, 7.92, 20.75], [-2.24, 6.34, 20.75], [-4.48, 6.33, 22.98], [-6.72, 4.76, 22.99], [-4.48, 9.51, 22.97], [-2.24, 9.55, 25.23], [-4.46, 7.91, 25.17], [-2.24, 6.33, 25.24], [-4.43, 6.41, 27.44], [-6.7, 4.92, 27.48], [-4.44, 9.56, 27.38], [-6.72, 9.42, 7.4], [0.0, 1.5, 7.48], [-6.72, 6.24, 7.12], [-4.48, 12.66, 9.53], [2.24, 4.74, 9.55], [0.0, 3.18, 9.55], [2.24, 3.17, 11.79], [0.0, 1.58, 11.79], [-6.72, 6.34, 11.79], [0.0, 0.0, 14.03], [2.24, 4.75, 14.03], [0.0, 3.17, 14.03], [2.24, 3.17, 16.27], [0.0, 1.58, 16.27], [-6.72, 6.34, 16.27], [0.0, 0.0, 18.51], [2.24, 4.75, 18.51], [0.0, 3.17, 18.51], [2.24, 3.17, 20.75], [0.0, 1.58, 20.75], [-6.72, 6.34, 20.75], [-4.48, 12.67, 22.98], [2.24, 4.75, 22.98], [-0.0, 3.16, 22.98], [-6.72, 9.51, 25.21], [-0.01, 1.56, 25.18], [-6.72, 6.37, 25.22], [-0.03, 0.05, 27.5], [2.23, 4.79, 27.41], [0.02, 3.13, 27.41], [-2.24, 3.08, 7.4], [0.0, 7.84, 7.48], [2.24, 6.24, 7.12], [0.0, 6.32, 9.53], [-2.24, 4.74, 9.55], [-4.48, 3.18, 9.55], [-2.24, 3.17, 11.79], [0.0, 7.92, 11.79], [2.24, 6.34, 11.79], [0.0, 6.34, 14.03], [-2.24, 4.75, 14.03], [0.0, 9.51, 14.03], [-2.24, 3.17, 16.27], [0.0, 7.92, 16.27], [2.24, 6.34, 16.27], [0.0, 6.34, 18.51], [-2.24, 4.75, 18.51], [0.0, 9.51, 18.51], [-2.24, 3.17, 20.75], [0.0, 7.92, 20.75], [2.24, 6.34, 20.75], [-0.0, 6.32, 22.98], [-2.24, 4.75, 22.99], [-0.0, 9.5, 22.98], [-2.25, 3.17, 25.24], [-0.01, 7.89, 25.18], [2.23, 6.34, 25.22], [-0.04, 6.34, 27.5], [-2.24, 4.75, 27.49], [-0.07, 9.49, 27.39], [-1.0, 7.41, 41.31], [0.83, 7.63, 38.51], [-0.98, 7.42, 35.8], [0.96, 7.63, 33.09], [-0.73, 7.6, 30.38], [-1.41, 10.29, 41.31], [-4.06, 4.17, 38.51], [-1.39, 10.3, 35.8], [-3.96, 4.09, 32.42], [-1.49, 10.34, 30.08], [-3.45, 5.68, 41.31], [-1.61, 5.9, 38.51], [-3.43, 5.69, 35.8], [-1.54, 5.87, 33.07], [-3.16, 5.78, 30.1], [-4.26, 11.44, 41.31], [-6.91, 5.33, 38.51], [-4.24, 11.45, 35.8], [-6.77, 5.3, 33.05], [-4.23, 11.45, 30.46], [-6.3, 6.83, 41.31], [-4.46, 7.06, 38.51], [-6.28, 6.84, 35.8], [-4.36, 6.98, 32.93], [-6.46, 6.83, 29.66], [-3.85, 8.56, 41.31], [-2.02, 8.78, 38.51], [-3.83, 8.57, 35.8], [-1.93, 8.77, 32.93], [-3.93, 8.47, 30.09], [1.85, 6.26, 41.31], [3.68, 6.48, 38.51], [1.87, 6.27, 35.8], [3.79, 6.48, 33.05], [2.05, 6.37, 29.77], [-0.19, 1.65, 41.31], [-7.32, 8.21, 38.51], [-0.17, 1.66, 35.8], [-7.17, 8.17, 32.74], [-0.1, 1.74, 30.2], [2.26, 3.38, 41.31], [-4.87, 9.94, 38.51], [2.28, 3.38, 35.8], [-4.78, 9.87, 32.9], [2.32, 3.42, 29.91], [-3.04, 2.8, 41.31], [-1.21, 3.02, 38.51], [-3.02, 2.81, 35.8], [-1.09, 3.01, 32.87], [-2.74, 2.91, 29.74], [-0.59, 4.53, 41.31], [1.24, 4.75, 38.51], [-0.57, 4.54, 35.8], [1.39, 4.73, 32.93], [-0.4, 4.72, 30.35]], "largest_force_eV_per_A": 0.042}, "notes_on_the_results": {"warnings": ["Alone, the slab of ScPtSb has states deep in its gap, as a face that isn't fully reconstructed does. Its bare levels, the dipole and the work may therefore be far from a real surface's, and so may the line-up where the crystals hardly bond.", "A negative barrier's size isn't reliable, since the edges were corrected after the charge had settled, and the k-mesh misses the band's extremum. It means that there is little or no barrier, and that the other is about the gap."]}, "run_times": ["structure search with the learned potential PET-MAD and D3 (145 atoms): 120 s on 16 vCPUs (AMD EPYC).", "r²SCAN+rVV10 potentials and edges of a bulk crystal in our DFT code (3 atoms): 5 s on 16 vCPUs (AMD EPYC).", "HSE06 band edges of a bulk crystal in our DFT code (3 atoms): 10 s on 16 vCPUs (AMD EPYC).", "r²SCAN+rVV10 relaxation of a slab in our DFT code, 3 runs (55 to 145 atoms): 212 to 1,406 s each on 16 vCPUs (Intel Xeon).", "r²SCAN+rVV10 single point of a slab in our DFT code (145 atoms): 346 s on 60 vCPUs (Intel Xeon).", "r²SCAN+rVV10 single point of a slab in our DFT code, 2 runs (55 to 90 atoms): 101 to 146 s each on 16 vCPUs (Intel Xeon)."]}